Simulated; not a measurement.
{"reaction": "RhCl(PF3)2 + Si2H6 → Rh(SiH3)(PF3)2 + SiH3Cl", "what": "Silylation in the gas: Cl on Rh changes places with SiH3 on the Si of Si2H6.", "about": "One reaction of two uncharged molecules in the gas. The first is a precursor for atomic layer or chemical vapour deposition, a fragment of one or the product of its earlier exchanges, and the other a co-reactant, etchant, by-product or radical that it may meet. Such reactions run where doses overlap, and are only analogues of those on a surface. The reaction was listed by rule, so the same pair may react faster in another way, and its molecules may never have been made. Each is taken as a monomer, though some, such as BH3 and many of Al's, dimerise. Formulas show which atoms are joined, and no multiple bonds.", "method": {"program": "PySCF 2.15.1, in Gaussian basis sets with density fitting. Elements beyond Kr have scalar-relativistic core potentials, and lighter ones no relativity.", "search": "The learned potential OrbMol-v2 searched each molecule's shapes, conformers and spins. It sought the path from random guesses with the bonds half made, and by drawing the free molecules together, and followed each saddle down on both sides. Isomers of one complex are taken to interconvert freely.", "structures": "The lowest few forms of each molecule and the lowest path's saddles were relaxed in ωB97X-D3(BJ), in def2-TZVP with def2-SVP on C and H. So were that path's intermediates, and the reactants' complex and the deepest one where the potential binds them by over 34 kJ/mol, in one whole spin. That functional also gave the harmonic vibrations (by finite differences), the dipoles, the Mayer bond orders and the Hirshfeld charges, whose free atoms are spherical, spin-restricted Hartree–Fock ones.", "energies": "Single points on those structures in def2-TZVPD, with no counterpoise correction. ωB97M-V is the main method, and each molecule has the spin that is lowest in it. Open shells are unrestricted, and so is a singlet saddle, pair's complex or molecule with a partly filled d shell, where ωB97X-D3(BJ) finds that lower. Those states were tested for stability only in that functional, from which the others start. The d⁰ molecules of Cr, Ru and Os were tested too, unless a doubt says otherwise, but are taken as open shells only where all four functionals prefer that by 8 kJ/mol or more, since exact exchange favours it. Other singlet molecules are restricted and untested. r²SCAN has no exact exchange, and usually puts barriers too low. Spin–orbit coupling is left out, but for the levels of free O, OH and halogen atoms, which are from separate first-order PBE0 runs in our DFT code.", "CCSD(T)": "On restricted Hartree–Fock orbitals with a frozen core, in def2-TZVPP, plus MP2's change on going to def2-QZVPP. It isn't extrapolated to a complete basis. Transition metals' outer s and p shells, and the d shells of Ga to Br and In to I, are correlated in these valence bases with no counterpoise correction, which overbinds their saddles and complexes (by up to 26 kJ/mol, or 39%, in a few tests in MP2).", "thermal_terms": "Ideal gases at 1 bar, of rigid rotors with unscaled harmonic vibrations, each in one conformer. The entropy of modes under about 100 cm⁻¹ is damped by Grimme's formula. All the methods share these terms.", "rates": "Transition-state theory from the free reactants over each saddle, with Eckart's tunnelling. That is in series with their meeting, as hard spheres 5 Å across, and with the products' parting, by detailed balance with such a meeting (or for a single product, with its falling apart at kT/h). They're forward rates, in the limit of high pressure, with any complex in a steady state. An error of 10 kJ/mol changes one eightfold at 300 °C. The shared entropies' error can be tenfold too, and isn't in the spread."}, "known_errors": ["Against measurements on small molecules, ωB97M-V missed three of our five marks. Its reaction enthalpies are off by 7 kJ/mol on average (8%) in 27 cases with no transition metal, which passed, and by 20 (24%) in 14 with one, which missed. Its 16 rates of abstraction are off threefold on average, which passed. Its 12 other rates are off twentyfold, and their changes between like cases by 106%, which missed. The worst are its only two of transition metals: Ti(NMe2)4 with NH3 is ten million times too slow, for no known reason, and Fe(CO)4 with H2, which changes spin, 20,000 times too fast. Its 20 activation energies are off by 7 kJ/mol (42%), which missed. In that order CCSD(T), which lacks that Ti case, is off by 6%, 16%, elevenfold, eightfold and 21%. Four more cases have no calculated rate. Nearly all the rates are of silanes and germanes, and none is of Mo, W, Ru, Rh or Ir, nor of an exchange between centres, a silylation, an addition to an oxo or a transfer of O.", "In 47 random cases with a rate, most of them small, a separate search from other random starts gave one over ten times higher in 1 (2%), by 300,000 times, and over ten times lower in 2.", "DFT refines only the potential's lowest saddle for a stage, unless that fails. "], "molecules": {"RhCl(PF3)2": {"spin": "singlet", "reacting_bonds": ["Rh–Cl 2.26 Å, order 0.86"], "charges_e": ["Rh +0.13"], "dipole_D": 2.99, "symmetry_number": 1}, "Si2H6": {"spin": "singlet", "reacting_bonds": ["Si–Si 2.33 Å, order 0.95"], "charges_e": ["Si +0.20"], "dipole_D": 0.0, "symmetry_number": 6}, "Rh(SiH3)(PF3)2": {"spin": "singlet", "reacting_bonds": ["Rh–Si 2.27 Å, order 1.05"], "charges_e": ["Rh +0.04"], "dipole_D": 1.76, "symmetry_number": 1}, "SiH3Cl": {"spin": "singlet", "reacting_bonds": ["Si–Cl 2.05 Å, order 1.13"], "charges_e": ["Si +0.34"], "dipole_D": 1.34, "symmetry_number": 3}}, "reaction_enthalpy_at_298_K_kJ_mol": {"ωB97M-V": -53.3, "PW6B95-D3(BJ)": -50.7, "PBE0-D3(BJ)": -42.9, "r²SCAN-D4": -37.8, "CCSD(T)": -40.2, "range": "15.5 kJ/mol, 34% of their mean size", "signs": "agree"}, "of_which_zero_point_kJ_mol": 1.8, "reaction_entropy_at_298_K_J_mol_K": 1.1, "ωB97M-V_reaction_free_energy_at_1_bar_kJ_mol": {"100 °C": -53.8, "200 °C": -54.0, "300 °C": -54.2, "400 °C": -54.4}, "paths": [{"whole_spin": "singlet", "tries": 216, "path": "The lowest found. A lower one may exist.", "another_search": "Those tries were in two searches, of which the other found no path.", "stages": [{"saddle_between": "the reactants' complex and an intermediate that of the reacting bonds has only the old Rh–Cl and the new Rh–Si, by descents on the potential, whose saddle is like this one", "imaginary_mode_cm-1": "159i", "enthalpy_over_the_free_reactants_at_298_K_kJ_mol": {"ωB97M-V": -86.2, "PW6B95-D3(BJ)": -89.1, "PBE0-D3(BJ)": -93.4, "r²SCAN-D4": -93.1, "range": "7.2 kJ/mol, 8% of their mean size", "signs": "agree"}, "of_which_zero_point_kJ_mol": 4.4, "entropy_at_298_K_J_mol_K": -181.9, "parting": ["Rh–Cl 2.34 Å, order 0.79", "Si–Si 2.43 Å, order 0.70"], "forming": ["Rh–Si 2.59 Å, order 0.44", "Si–Cl 3.25 Å, order 0.02"], "other_bonds_between_the_two": ["Rh–Si 2.42 Å, order 0.50", "Rh–H 1.93 Å, order 0.25"], "charge_on_the_first_reactants_atoms_e": -0.01, "structure_Å": "Rh 0.00 0.00 0.00; Cl 0.69 -1.23 -1.87; F -1.94 2.00 1.58; P -0.76 0.99 1.73; F 0.21 1.88 2.57; F -1.35 0.13 2.89; F -2.50 -0.54 -1.90; P -1.90 -0.88 -0.52; F -3.16 -0.57 0.36; F -2.04 -2.43 -0.57; Si 2.25 0.90 0.02; H 2.81 1.83 1.03; H 3.26 0.41 -0.94; H 1.71 -0.31 0.84; Si 0.58 2.26 -1.12; H 0.08 3.31 -0.19; H -0.47 1.88 -2.09; H 1.67 2.89 -1.92"}, {"saddle_between": "an intermediate that of the reacting bonds has only the old Rh–Cl and the new Rh–Si and the products' complex, by descents in DFT", "imaginary_mode_cm-1": "140i", "enthalpy_over_the_free_reactants_at_298_K_kJ_mol": {"ωB97M-V": -94.6, "PW6B95-D3(BJ)": -94.3, "PBE0-D3(BJ)": -91.6, "r²SCAN-D4": -88.8, "range": "5.8 kJ/mol, 6% of their mean size", "signs": "agree"}, "of_which_zero_point_kJ_mol": 5.3, "entropy_at_298_K_J_mol_K": -176.9, "parting": ["Rh–Cl 2.39 Å, order 0.53", "Si–Si 3.53 Å, order 0.03"], "forming": ["Rh–Si 2.40 Å, order 0.82", "Si–Cl 2.19 Å, order 0.79"], "other_bonds_between_the_two": ["Rh–Si 2.62 Å, order 0.43", "P–Si 2.97 Å, order 0.18"], "charge_on_the_first_reactants_atoms_e": 0.05, "structure_Å": "Rh 0.00 0.00 0.00; Cl 1.47 1.08 1.55; F -0.67 3.25 -0.12; P -0.96 1.86 -0.78; F -2.52 1.94 -0.78; F -0.71 2.25 -2.27; F -1.64 -2.49 -1.17; P -0.69 -1.31 -1.50; F 0.34 -2.06 -2.40; F -1.55 -0.70 -2.67; Si 0.98 -2.02 0.84; H 0.48 -2.19 2.23; H 2.46 -1.83 0.90; H 0.76 -3.32 0.14; Si 2.40 0.95 -0.43; H 2.41 -0.18 -1.39; H 3.79 1.04 0.08; H 2.03 2.23 -1.07"}], "lowest_complexes_found": [{"what": "a partly reacted form", "enthalpy_over_the_free_reactants_at_298_K_kJ_mol": {"ωB97M-V": -134.9, "PW6B95-D3(BJ)": -127.8, "PBE0-D3(BJ)": -131.3, "r²SCAN-D4": -133.5, "range": "7.1 kJ/mol, 5% of their mean size", "signs": "agree"}, "entropy_at_298_K_J_mol_K": -175.6, "parting": ["Rh–Cl 2.34 Å, order 0.82", "Si–Si 2.82 Å, order 0.20"], "forming": ["Rh–Si 2.32 Å, order 0.91", "Si–Cl 4.40 Å, order 0.05"], "other_bonds_between_the_two": ["Rh–Si 2.32 Å, order 0.91"], "charge_on_the_first_reactants_atoms_e": 0.11}, {"what": "the products' complex", "enthalpy_over_the_free_reactants_at_298_K_kJ_mol": {"ωB97M-V": -146.2, "PW6B95-D3(BJ)": -137.3, "PBE0-D3(BJ)": -144.2, "r²SCAN-D4": -140.9, "range": "8.9 kJ/mol, 6% of their mean size", "signs": "agree"}, "entropy_at_298_K_J_mol_K": -173.2, "parting": ["Rh–Cl 3.31 Å, order 0.09", "Si–Si 4.38 Å, order 0.02"], "forming": ["Rh–Si 2.42 Å, order 0.83", "Si–Cl 2.08 Å, order 1.08"], "other_bonds_between_the_two": ["Rh–Si 2.30 Å, order 0.86", "Rh–H 1.65 Å, order 0.56", "P–Si 3.09 Å, order 0.13", "P–Si 3.09 Å, order 0.13"], "charge_on_the_first_reactants_atoms_e": 0.13}, {"what": "the reactants' complex", "enthalpy_over_the_free_reactants_at_298_K_kJ_mol": {"ωB97M-V": -95.3, "PW6B95-D3(BJ)": -96.9, "PBE0-D3(BJ)": -100.1, "r²SCAN-D4": -95.8, "range": "4.8 kJ/mol, 5% of their mean size", "signs": "agree"}, "entropy_at_298_K_J_mol_K": -165.9, "parting": ["Rh–Cl 2.33 Å, order 0.78", "Si–Si 2.33 Å, order 0.89"], "forming": ["Rh–Si 3.06 Å, order 0.13", "Si–Cl 3.28 Å, order 0.04"], "other_bonds_between_the_two": ["Rh–Si 2.53 Å, order 0.41", "Rh–H 1.74 Å, order 0.36"], "charge_on_the_first_reactants_atoms_e": -0.02}]}], "rates": {"°C": [100, 200, 300, 400], "log10_rate_constant_cm3_per_molecule_and_s": {"ωB97M-V": [-9.5, -9.5, -9.4, -9.5], "PW6B95-D3(BJ)": [-9.5, -9.5, -9.4, -9.5], "PBE0-D3(BJ)": [-9.5, -9.5, -9.4, -9.4], "r²SCAN-D4": [-9.5, -9.5, -9.4, -9.5], "range": [0.0, 0.0, 0.0, 0.1]}, "ωB97M-V_log10_chance_per_collision": [0.0, 0.0, 0.0, -0.1], "ωB97M-V_limited_at_300_°C_by": "the reactants' meeting, so this is only a ceiling, and the need to line up can make the real rate far lower", "ωB97M-V_tunnelling_factor_at_the_highest_saddle": [1.0, 1.0, 1.0, 1.0]}, "doubts": ["Some of these results are doubtful; see the notes after them."], "notes_on_the_results": {"doubts": ["Only one of the two searches found the lowest saddle, and it found no other near it. So this pair's saddles are easily missed, and a far lower one may exist.", "Its highest saddle lies below the free reactants in electronic energy, where transition-state theory overstates the rate. No barrier was sought on the way into the complex before it."]}, "run_times": ["search over shapes, conformers and spins, with the learned potential OrbMol-v2, 4 runs (5 to 13 atoms): 12 to 31 s each on 4 vCPUs (AMD EPYC, Intel Xeon).", "ωB97X-D3(BJ) relaxations and vibrations, and single points in four functionals, in PySCF, 2 runs (10 to 13 atoms): 1,592 to 1,721 s each on 16 vCPUs (AMD EPYC).", "ωB97X-D3(BJ) relaxations and vibrations, and single points in four functionals, in PySCF, 2 runs (5 to 8 atoms): 37 to 60 s each on 4 vCPUs (AMD EPYC).", "search for a reaction's path, with the learned potential OrbMol-v2, 2 runs (18 atoms): 611 to 984 s each on 16 vCPUs (AMD EPYC).", "ωB97X-D3(BJ) relaxation of a complex, its vibrations, and single points in four functionals, in PySCF, 5 runs (18 atoms): 1,614 to 2,718 s each on 32 vCPUs (AMD EPYC).", "ωB97X-D3(BJ) saddle search and vibrations, and single points in four functionals, in PySCF, 2 runs (18 atoms): 1,589 to 3,612 s each on 32 vCPUs (AMD EPYC).", "CCSD(T) in a triple-zeta basis, and MP2 in that and a quadruple-zeta one, in PySCF, 2 runs (10 to 13 atoms): 4,893 to 6,616 s each on 32 vCPUs (AMD EPYC, Intel Xeon).", "CCSD(T) in a triple-zeta basis, and MP2 in that and a quadruple-zeta one, in PySCF, 2 runs (5 to 8 atoms): 24 to 59 s each on 4 vCPUs (AMD EPYC)."]}